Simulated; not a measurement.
{"formula": "CsBS2", "space_group": "R-3c", "property": "effective masses", "method": {"name": "r²SCAN+rVV10 without spin–orbit coupling or phonons, as the bare bands' conductivity masses, averaged over each edge's carriers at 300 K", "program": "The DFT code and BoltzTraP2 26.3.1", "known_error": "We have no test on bands as narrow as its holes', whose masses depend strongly on the functional, and whose real carriers often hop as small polarons, while in our tests the electrons' masses of 12 semiconductors were 8% off HSE06's."}, "notes": ["A carrier's mass is the harmonic mean over directions.", "The distance to the next band is the least at one k-point, among the states within 0.1 eV of the edge.", "The remaining notes are on the crystal's structure and ground state.", "The gap in r²SCAN+rVV10 is typically 20 to 30% too narrow, by our tests."], "structure": {"cell": {"a": 16.384, "c": 9.229}, "sites": [["Cs", "18e", 0.4432, 0, 0.25], ["B", "18e", 0.1099, 0, 0.25], ["S", "18e", 0.2182, 0, 0.25], ["S", "18e", 0.8862, 0, 0.25]], "relaxed_in": "r²SCAN+rVV10", "starting_structure": "a guess, made by putting other elements into another crystal's structure, and relaxing or resizing it with learned potentials"}, "values": {"electron_mass_mₑ": 2.5, "electron_masses_by_direction_mₑ": {"in the ab plane": 2.5, "along c": 2.7}, "electron_density_of_states_mass_mₑ": 4.5, "effective_density_of_conduction_states_at_300_K_per_cm3": 2.4e+20, "conduction_bottom_at": "Γ", "distance_to_the_next_conduction_band_eV": 0.0, "hole_mass_mₑ": 4.1, "hole_masses_by_direction_mₑ": {"in the ab plane": 3.3, "along c": 8.1}, "hole_density_of_states_mass_mₑ": 3.8, "effective_density_of_valence_states_at_300_K_per_cm3": 1.9e+20, "valence_top_at": "Γ", "distance_to_the_next_valence_band_eV": 0.0}, "ground_state": {"method": "r²SCAN+rVV10", "program": "dft", "energy_above_hull_meV_per_atom": 0, "magnetic_order": "none"}, "notes_on_the_results": {"notes": ["Two bands meet at the conduction bottom, to within 5 meV."]}, "run_times": {"this_property": ["r²SCAN+rVV10 single point with band energies, 6 runs (24 atoms, 3×3×3 k-mesh): from 5 s (bands at 14 k-points) to 62 s (bands at 320 k-points) on 16 vCPUs (AMD EPYC), summing to 3.1 min.", "BoltzTraP2, band interpolation and Boltzmann transport (24 atoms, 7 bands, 368 irreducible k-points): 5 s on 4 vCPUs (AMD EPYC).", "Together these used 50 vCPU-minutes."]}}